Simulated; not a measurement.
{"material": "Pmn2₁ Cu₂ZnSiS₄(010) on Fm-3m ZrO₂(111)", "family": "junctions of semiconductors and insulators", "design": {"substrate": "ZrO2 Fm-3m", "film": "Cu2ZnSiS4", "fit": 1}, "method": "One abrupt interface between two stoichiometric slabs in vacuum, at 0 K, with the film strained to the substrate. Indices are on the axes of each space group's standard setting. Each crystal was relaxed beforehand in r²SCAN+rVV10 in VASP. The learned potential PET-MAD ranked its faces and endings, and with D3 chose the arrangement, and but for magnetic metals and some other magnets set the film's thinning and inner displacements and each slab's far face, which DFT holds as they are. r²SCAN+rVV10 in our DFT code (PAW, 480 eV, dipole correction) relaxed up to 6 Å on each side of the interface, and the same atoms of each slab alone, for up to three pairs of endings. The values are those of the pair with the highest work of separation less the cost of its two cuts, which is the potential's less what the bare slabs gain in DFT. Band edges are those of the unstrained bulk crystals in HSE06, plus any spin–orbit shift from r²SCAN in VASP, lined up by the atoms' potentials in each slab's middle, and followed to the interface along any field there.", "check_against_measurements": {"summary": "The valence offsets were compared with published measurements on 103 pairs, whatever face was measured, and the conduction offsets on 40, many of them derived from measured gaps. They were 0.91 and 0.93 eV off (root mean square). Half of the valence offsets were within 0.38 eV, but 19 missed by over 1 eV, and the worst by 3.9 eV. Sorted afterwards, those with a face that is said to be made neutral by a partly filled plane, or with a warning of a field, did no better than predicting no change, and those with a gap of over 6 eV were about 1.2 eV off. The work and the dipole are unchecked. About a fifth of the library was added after this comparison: most of its magnets, ordered alloys and semimetals, every crystal of over 24 atoms, and those with Pr, Nd or a noble gas.", "properties": {"valence offset": {"bar": "missed, with a mean error in a change of 0.92 eV, against a bar of 0.35 and 1.76 for predicting no change", "least_change_taken_as_resolved": "0.95 eV"}, "conduction offset": {"bar": "missed, with a mean error in a change of 0.70 eV, against a bar of 0.35 and 1.42 for predicting no change", "least_change_taken_as_resolved": "0.95 eV"}}}, "known_limit": "Our DFT code often warns that a k-mesh, which is shifted off Γ, lacks the crystal's symmetry. For 107 bulk crystals with that warning, the HSE06 gaps were within 0.1 eV of VASP's. Its effect on the slabs is untested.", "warnings": ["Nothing tests how far the two crystals would react in time, or whether this interface could be grown. Other faces, endings or oxygen contents can give very different values."], "substrate": {"formula": "ZrO2", "space_group": "Fm-3m", "lattice_lengths_A": [5.081, 5.081, 5.081], "face": "(111)", "cells_in_the_ending": 1, "outer_planes_before_relaxing": "O, Zr at 0.7 Å, O at 1.5 Å, O at 2.9 Å", "on_the_relaxed_bare_face": "each element's outermost atom lies at a depth of 0.0 Å for O and 0.8 Å for Zr", "hse06_gap_eV": 5.0, "r2scan_rvv10_gap_without_spin_orbit_coupling_eV": 3.89, "spin_orbit_coupling_included": true, "bare_ionisation_energy_eV": 7.88, "bare_electron_affinity_eV": 2.88}, "film": {"formula": "Cu2ZnSiS4", "space_group": "Pmn2_1", "lattice_lengths_A": [7.283, 6.384, 6.099], "face": "(010)", "cells_in_the_ending": 1, "outer_planes_before_relaxing": "Cu₂S₂, ZnSiS₂ at 1.1 Å", "on_the_relaxed_bare_face": "each element's outermost atom lies at a depth of 0.0 Å for S, 0.6 Å for Cu, 1.1 Å for Si and 1.2 Å for Zn", "note": "The lattice lengths are the unstrained crystal's, and the bare levels the strained film's.", "hse06_gap_eV": 2.7, "r2scan_rvv10_gap_without_spin_orbit_coupling_eV": 1.81, "spin_orbit_coupling_included": true, "bare_ionisation_energy_eV": 5.79, "bare_electron_affinity_eV": 3.09}, "fit": "1 cell of Cu₂ZnSiS₄(010) on 4 of ZrO₂(111), with [001] along [1-21], in 44.7 Å² and 132 atoms; the film is strained by +2.0% and −1.3% in the plane and +0.0% along its normal", "values": {"valence_offset_eV": 2.37, "conduction_offset_eV": 0.07, "work_of_separation_J_per_m2": 0.72, "shortest_distance_across_A": 2.06, "interface_dipole_eV": 0.28, "alignment": "between types I and II, as the two conduction edges are nearly level"}, "standard_errors": {}, "definitions": {"valence_offset_eV": "The film's valence edge less the substrate's.", "conduction_offset_eV": "The film's conduction edge less the substrate's.", "work_of_separation_J_per_m2": "The energy to part the interface into two relaxed slabs, with the film still strained.", "shortest_distance_across_A": "The shortest distance between an atom of the substrate and one of the film.", "interface_dipole_eV": "How far joining raises the film's levels against the substrate's, from where a common vacuum level puts them."}, "search": ["the learned potential PET-MAD, with D3's dispersion, relaxed 32 placings, and has a work of separation of 0.84 J/m² for this one", "ZrO₂ ends, before relaxing and in one cell of its face, in O, Zr at 0.7 Å, O at 1.5 Å, O at 2.9 Å", "Cu₂ZnSiS₄ ends, before relaxing and in one cell of its face, in Cu₂S₂, ZnSiS₂ at 1.1 Å"], "other_endings": [], "bonding": "shortest distance across 2.06 Å (Cu–O, the film's atom first); contacts within 1.17 times their covalent radii and 0.7 Å of both atoms' shortest: Cu–O 4.5 per nm² at 2.06 Å, S–Zr 4.5 per nm² at 2.85 Å", "structure": {"cell_A": [[0.0, 6.223, 0.0], [-7.185, 0.0, 0.0], [0.0, 0.0, 51.84]], "symbols": "O Zr O O Zr O O Zr O O Zr O O Zr O O Zr O O Zr O O Zr O O Zr O O Zr O O Zr O O Zr O O Zr O O Zr O O Zr O O Zr O O Zr O O Zr O O Zr O O Zr O O Zr O O Zr O O Zr O O Zr O O Zr O O Zr O O Zr O O Zr O S S Cu Cu S Si Zn S S Zn Si S Cu Cu S S S S Cu Cu S Si Zn S S Zn Si S Cu Cu S S S S Cu Cu S Si Zn S S Zn Si S Cu Cu S S", "substrate_atoms": 84, "positions_from_the_learned_potential_A": [[-3.59, 2.07, 6.82], [-3.59, 6.21, 7.61], [-1.79, 1.04, 8.35], [-3.59, 6.22, 9.76], [-1.8, 1.03, 10.5], [-3.59, 2.07, 11.23], [-1.8, 1.04, 12.7], [-3.59, 2.07, 13.44], [-3.59, 0.0, 14.17], [-3.59, 2.07, 15.64], [-3.59, 0.0, 16.37], [-1.8, 1.04, 17.1], [-3.59, 0.0, 18.57], [-1.8, 1.04, 19.3], [-3.59, 2.07, 20.04], [-1.8, 1.07, 21.54], [-3.59, 2.1, 22.19], [-3.6, 6.15, 22.97], [-3.58, 2.01, 24.31], [-3.6, 0.12, 25.15], [-1.8, 1.16, 25.93], [-5.39, 5.19, 6.82], [-5.39, 3.1, 7.61], [-3.59, 4.15, 8.35], [-5.39, 3.11, 9.76], [-3.6, 4.15, 10.5], [-5.39, 5.18, 11.23], [-3.59, 4.15, 12.7], [-5.39, 5.19, 13.44], [-5.39, 3.11, 14.17], [-5.39, 5.19, 15.64], [-5.39, 3.11, 16.37], [-3.59, 4.15, 17.1], [-5.39, 3.11, 18.57], [-3.59, 4.15, 19.3], [-5.39, 5.19, 20.04], [-3.6, 4.12, 21.49], [-5.39, 5.19, 22.25], [-5.39, 3.18, 23.01], [-5.39, 5.25, 24.54], [-5.39, 3.11, 25.12], [-3.58, 3.93, 25.98], [-7.18, 2.07, 6.82], [-0.0, 6.21, 7.61], [-5.39, 1.04, 8.35], [-7.18, 6.22, 9.76], [-5.39, 1.03, 10.5], [-7.18, 2.07, 11.23], [-5.39, 1.04, 12.7], [0.0, 2.07, 13.44], [-0.0, 0.0, 14.17], [0.0, 2.07, 15.64], [-0.0, 0.0, 16.37], [-5.39, 1.04, 17.1], [-0.0, 0.0, 18.57], [-5.39, 1.04, 19.3], [0.0, 2.07, 20.04], [-5.39, 1.08, 21.54], [-0.0, 2.09, 22.19], [-7.18, 6.16, 22.97], [-0.01, 2.01, 24.32], [-0.0, 0.11, 25.15], [-5.39, 1.18, 25.9], [-1.79, 5.19, 6.82], [-1.8, 3.1, 7.61], [-7.18, 4.15, 8.35], [-1.8, 3.11, 9.76], [-0.0, 4.15, 10.5], [-1.8, 5.18, 11.23], [-0.0, 4.15, 12.7], [-1.8, 5.19, 13.44], [-1.8, 3.11, 14.17], [-1.8, 5.19, 15.64], [-1.8, 3.11, 16.37], [-0.0, 4.15, 17.1], [-1.8, 3.11, 18.57], [0.0, 4.15, 19.3], [-1.8, 5.19, 20.04], [-7.18, 4.12, 21.49], [-1.8, 5.19, 22.25], [-1.79, 3.18, 23.0], [-1.79, 5.25, 24.52], [-1.8, 3.1, 25.12], [-0.01, 3.93, 25.98], [-0.09, 3.12, 45.02], [-3.51, 3.12, 45.02], [-0.02, 1.04, 44.34], [-3.59, 1.04, 44.35], [-1.81, 5.96, 44.02], [-1.8, 3.79, 43.94], [-5.39, 3.75, 43.79], [-5.4, 6.16, 43.67], [-1.8, 3.09, 41.9], [-1.8, 0.73, 41.88], [-5.39, 0.72, 41.68], [-5.39, 2.86, 41.63], [-0.03, 3.91, 40.72], [-3.56, 3.9, 40.71], [-7.12, 6.18, 40.66], [-3.67, 6.18, 40.65], [-0.08, 3.07, 38.57], [-3.51, 3.07, 38.57], [-7.18, 0.79, 38.52], [-3.63, 0.79, 38.51], [-1.8, 5.97, 37.58], [-1.8, 3.82, 37.51], [-5.39, 3.83, 37.39], [-5.4, 6.19, 37.34], [-1.81, 3.07, 35.51], [-1.8, 0.71, 35.47], [-5.39, 0.71, 35.33], [-5.4, 2.86, 35.27], [-0.03, 3.9, 34.33], [-3.58, 3.91, 34.33], [-7.1, 6.18, 34.28], [-3.68, 6.19, 34.28], [-0.09, 3.09, 32.17], [-3.51, 3.09, 32.17], [-7.17, 0.82, 32.15], [-3.61, 0.82, 32.14], [-1.8, 5.98, 31.24], [-1.8, 3.84, 31.11], [-5.39, 3.87, 30.97], [-5.39, 6.21, 31.01], [-1.8, 3.08, 29.1], [-1.8, 0.75, 29.14], [-5.39, 0.7, 28.98], [-5.39, 2.85, 28.88], [-0.01, 3.88, 27.99], [-3.59, 3.87, 27.99], [-7.13, 6.15, 28.05], [-3.66, 6.15, 28.05]], "relaxed_positions_A": [[-3.59, 2.07, 6.82], [-3.59, 6.21, 7.61], [-1.79, 1.04, 8.35], [-3.59, 6.22, 9.76], [-1.8, 1.03, 10.5], [-3.59, 2.07, 11.23], [-1.8, 1.04, 12.7], [-3.59, 2.07, 13.44], [-3.59, 0.0, 14.17], [-3.59, 2.07, 15.64], [-3.59, 0.0, 16.37], [-1.8, 1.04, 17.1], [-3.59, 0.0, 18.57], [-1.8, 1.04, 19.3], [-3.59, 2.07, 20.04], [-1.8, 1.08, 21.54], [-3.59, 2.1, 22.21], [-3.6, 6.15, 22.96], [-3.58, 2.0, 24.32], [-3.59, 0.12, 25.19], [-1.8, 1.17, 25.94], [-5.39, 5.19, 6.82], [-5.39, 3.1, 7.61], [-3.59, 4.15, 8.35], [-5.39, 3.11, 9.76], [-3.6, 4.15, 10.5], [-5.39, 5.18, 11.23], [-3.59, 4.15, 12.7], [-5.39, 5.19, 13.44], [-5.39, 3.11, 14.17], [-5.39, 5.19, 15.64], [-5.39, 3.11, 16.37], [-3.59, 4.15, 17.1], [-5.39, 3.11, 18.57], [-3.59, 4.15, 19.3], [-5.39, 5.19, 20.04], [-3.6, 4.11, 21.48], [-5.39, 5.19, 22.27], [-5.39, 3.19, 23.03], [-5.39, 5.26, 24.54], [-5.39, 3.11, 25.14], [-3.58, 3.94, 25.96], [-7.18, 2.07, 6.82], [-0.0, 6.21, 7.61], [-5.39, 1.04, 8.35], [-7.18, 6.22, 9.76], [-5.39, 1.03, 10.5], [-7.18, 2.07, 11.23], [-5.39, 1.04, 12.7], [0.0, 2.07, 13.44], [0.0, 0.0, 14.17], [0.0, 2.07, 15.64], [0.0, 0.0, 16.37], [-5.39, 1.04, 17.1], [0.0, 0.0, 18.57], [-5.39, 1.04, 19.3], [0.0, 2.07, 20.04], [-5.39, 1.09, 21.54], [-0.0, 2.1, 22.21], [-7.18, 6.15, 22.96], [-0.01, 2.0, 24.32], [-0.0, 0.12, 25.18], [-5.39, 1.19, 25.9], [-1.79, 5.19, 6.82], [-1.8, 3.1, 7.61], [-7.18, 4.15, 8.35], [-1.8, 3.11, 9.76], [-0.0, 4.15, 10.5], [-1.8, 5.18, 11.23], [0.0, 4.15, 12.7], [-1.8, 5.19, 13.44], [-1.8, 3.11, 14.17], [-1.8, 5.19, 15.64], [-1.8, 3.11, 16.37], [0.0, 4.15, 17.1], [-1.8, 3.11, 18.57], [0.0, 4.15, 19.3], [-1.8, 5.19, 20.04], [-7.18, 4.11, 21.48], [-1.8, 5.19, 22.28], [-1.8, 3.19, 23.02], [-1.8, 5.27, 24.53], [-1.8, 3.1, 25.13], [-0.01, 3.94, 25.96], [-0.09, 3.11, 45.03], [-3.51, 3.11, 45.03], [-0.02, 1.03, 44.35], [-3.59, 1.03, 44.35], [-1.8, 5.96, 44.03], [-1.8, 3.78, 43.95], [-5.39, 3.75, 43.8], [-5.4, 6.15, 43.68], [-1.8, 3.08, 41.91], [-1.8, 0.72, 41.88], [-5.39, 0.71, 41.69], [-5.39, 2.86, 41.64], [-0.03, 3.9, 40.72], [-3.56, 3.89, 40.72], [-7.12, 6.17, 40.66], [-3.67, 6.17, 40.66], [-0.08, 3.06, 38.58], [-3.5, 3.06, 38.58], [-7.18, 0.78, 38.53], [-3.63, 0.78, 38.52], [-1.8, 5.97, 37.58], [-1.79, 3.81, 37.52], [-5.39, 3.82, 37.39], [-5.4, 6.18, 37.34], [-1.81, 3.07, 35.52], [-1.8, 0.71, 35.47], [-5.38, 0.71, 35.34], [-5.39, 2.86, 35.28], [-0.03, 3.89, 34.34], [-3.58, 3.9, 34.33], [-7.1, 6.17, 34.29], [-3.67, 6.18, 34.28], [-0.08, 3.07, 32.18], [-3.52, 3.07, 32.18], [-7.17, 0.8, 32.16], [-3.61, 0.81, 32.15], [-1.8, 5.97, 31.24], [-1.8, 3.82, 31.13], [-5.39, 3.85, 30.99], [-5.39, 6.2, 30.99], [-1.8, 3.06, 29.12], [-1.8, 0.73, 29.15], [-5.39, 0.7, 28.98], [-5.39, 2.85, 28.88], [-0.02, 3.88, 28.02], [-3.58, 3.88, 28.02], [-7.13, 6.14, 28.02], [-3.65, 6.14, 28.02]], "largest_force_eV_per_A": 0.024}, "run_times": ["structure search with the learned potential PET-MAD and D3 (132 atoms): 275 s on 16 vCPUs (AMD EPYC).", "r²SCAN+rVV10 potentials and edges of a bulk crystal in our DFT code, 2 runs (3 to 16 atoms): 3 to 27 s each on 16 vCPUs (AMD EPYC).", "HSE06 band edges of a bulk crystal in our DFT code, 2 runs (3 to 16 atoms): 7 to 15 s each on 16 vCPUs (AMD EPYC, Intel Xeon).", "r²SCAN+rVV10 relaxation of a slab in our DFT code, 3 runs (48 to 132 atoms): 28 to 422 s each on 16 vCPUs (AMD EPYC).", "r²SCAN+rVV10 single point of a slab in our DFT code, 3 runs (48 to 132 atoms): 25 to 197 s each on 16 vCPUs (AMD EPYC)."]}